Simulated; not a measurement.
{"subject": "Segregation of N to the (21-31) twin boundary of Ru (hcp)", "series": ["Guests at the (21-31) twin boundary of Ru (hcp), in which the guest changes", "N at the grain boundaries of Ru (hcp), in which the boundary changes", "N at the (21-31) twin boundary of hcp metals, in which the host changes"], "method": "Plane-wave PAW r²SCAN, at a cutoff of 510 eV, with no spin–orbit coupling, zero-point energy or entropy. The periodic cell has 168 sites and one guest for every 0.93 nm² of the boundary, 8.9 Å from its images. Its size is fixed, and its second boundary, whose atoms are held, is 12.4 Å away. The learned potential PET-MAD proposed forms at the boundary from 80 starts. r²SCAN relaxed 7 of those forms, mostly the likeliest to be lowest. The perfect crystal, in a cell of 96 sites, was searched likewise. The starts had the guest both on sites and in holes, and an atom that it replaces goes to the perfect crystal. A guest beside a vacancy wasn't tried, and a large one may lie lower there. Relaxations ran to 0.015 eV/Å, looser than the program's default, on 4 k-points with a Gaussian smearing of 0.25 eV. Each energy is a single point on 25 k-points, at a smearing of 0.15 eV, with a search for lower electronic states, extrapolated to no smearing. In those the program solves a few k-points and interpolates to the rest, which isn't its default, and the search's trials take a coarser mesh. The other cells' meshes are about as dense. The other methods are such single points on r²SCAN's lowest structures, scaled to their own volume of Ru: PBEsol (480 eV, lengths × 0.9954) and RPBE (480 eV, lengths × 1.0116). Neighbours are an element's atoms up to 1.25 times as far as its nearest. A segregation energy is a form's energy less that of the guest's lowest form in the perfect crystal, so a negative one means that the boundary binds it. Whether the guest would dissolve or precipitate isn't tested.", "known_errors": "In our tests on 14 cases in metals, twice the area moved the lowest segregation energy by 0.04 eV on average (6% of the mean size, and at most 0.20 eV), and the change in the work of separation by 0.05 eV on average (5% of the mean size, and at most 0.39 eV). Harder searches on other potentials found a form over 0.05 eV lower, in the bulk or at the boundary, in none of 40 random cases, and on the faces in 1 of 40.", "lab_check": "This sort missed its lab check, of segregation energies in metals. Differences between guests' enthalpies in one metal were off by 0.43 eV, or 139% of their measured size. The median of three of our higher-energy boundaries stood for a polycrystal. Ours is the lowest site's energy at 0 K, while a measurement is made hot, and averages over many sites.", "clean_boundary": {"method": "r²SCAN", "crystal": "hcp", "disorientation_deg": 31.92, "energy_J_m2": 1.965, "excess_volume_A": 0.3, "work_of_separation_J_m2": 5.08, "roomiest_hole_radius_A": 2.09, "roomiest_hole_radius_in_the_bulk_A": 1.89, "repeat_in_coincidence_cells": 1, "found_by": "A search of 1,665 trials on interatomic potentials, ranked by the learned PET-MAD, varied the grains' slide, the boundary's number of atoms and its repeat, at the crystal's composition. r²SCAN relaxed the lowest candidates, and this is the lowest of those that ended soundly, or the simplest that ties with it."}, "in_the_perfect_crystal": [{"form": "interstitial", "r²SCAN": {"nearest_site_of_the_clean_cell_A": 1.89, "guest_to_neighbours_A": {"Ru": [2.0, 2.01, 2.01, 2.01, 2.01, 2.01]}, "guest_Voronoi_volume_A3": 8.1, "largest_move_of_the_host_A": 0.12, "guest_Bader_charge_e": -1.13}}, {"form": "interstitial", "r²SCAN": {"nearest_site_of_the_clean_cell_A": 1.5, "guest_to_neighbours_A": {"Ru": [1.84, 1.87, 1.87, 1.87]}, "guest_Voronoi_volume_A3": 9.5, "largest_move_of_the_host_A": 0.33, "guest_Bader_charge_e": -0.99, "above_the_lowest_eV": 0.19}}], "at_the_boundary": [{"form": "interstitial, 0.2 Å from the plane", "such_places_per_nm2": 3.21, "r²SCAN": {"nearest_site_of_the_clean_cell_A": 1.83, "guest_to_neighbours_A": {"Ru": [1.94, 1.94, 1.98, 1.99]}, "guest_Voronoi_volume_A3": 10.2, "largest_move_of_the_host_A": 0.17, "guest_Bader_charge_e": -1.0, "segregation_energy_eV": -1.7}}, {"form": "interstitial, 0.3 Å from the plane", "such_places_per_nm2": 3.21, "r²SCAN": {"nearest_site_of_the_clean_cell_A": 1.8, "guest_to_neighbours_A": {"Ru": [1.95, 2.0, 2.01, 2.02, 2.11]}, "guest_Voronoi_volume_A3": 10.2, "largest_move_of_the_host_A": 0.17, "guest_Bader_charge_e": -1.05, "segregation_energy_eV": -1.55}}, {"form": "interstitial, 0.4 Å from the plane", "such_places_per_nm2": 3.21, "r²SCAN": {"nearest_site_of_the_clean_cell_A": 1.92, "guest_to_neighbours_A": {"Ru": [1.97, 1.99, 1.99, 2.0]}, "guest_Voronoi_volume_A3": 10.1, "largest_move_of_the_host_A": 0.14, "guest_Bader_charge_e": -1.03, "segregation_energy_eV": -1.5}}, {"form": "interstitial, 0.2 Å from the plane", "such_places_per_nm2": 3.21, "r²SCAN": {"nearest_site_of_the_clean_cell_A": 2.02, "guest_to_neighbours_A": {"Ru": [2.03, 2.08, 2.1, 2.11, 2.15, 2.46]}, "guest_Voronoi_volume_A3": 10.4, "largest_move_of_the_host_A": 0.12, "guest_Bader_charge_e": -1.03, "segregation_energy_eV": -1.48}}, {"form": "interstitial, 0.2 Å from the plane", "such_places_per_nm2": 3.21, "r²SCAN": {"nearest_site_of_the_clean_cell_A": 1.94, "guest_to_neighbours_A": {"Ru": [2.01, 2.05, 2.11, 2.14, 2.23, 2.48, 2.51]}, "guest_Voronoi_volume_A3": 10.1, "largest_move_of_the_host_A": 0.12, "guest_Bader_charge_e": -1.04, "segregation_energy_eV": -1.34}}, {"form": "interstitial, 0.5 Å from the plane", "such_places_per_nm2": 3.21, "r²SCAN": {"nearest_site_of_the_clean_cell_A": 1.72, "guest_to_neighbours_A": {"Ru": [1.98, 2.03, 2.08, 2.08, 2.27]}, "guest_Voronoi_volume_A3": 10.7, "largest_move_of_the_host_A": 0.26, "guest_Bader_charge_e": -1.01, "segregation_energy_eV": -1.31}}], "lowest_form": {"segregation_energy_eV": {"r²SCAN": -1.7, "PBEsol": -1.74, "RPBE": -1.59}, "agreement": "The methods agree on the sign. In r²SCAN, PBEsol and RPBE the boundary binds the guest. They span 0.15 eV, or 9% of the largest."}, "cohesion": {"method": "The cell is parted at the weakest cut that was found for the clean boundary (others may be as weak) by 13 Å of vacuum, with a dipole correction, and relaxed. The change in the work of separation is the guest's energy on the faces less that in its lowest form at the boundary (Rice and Wang's measure), so a positive one strengthens it and a negative one embrittles it. This is ideal brittle parting, with no plasticity, and it matters only as far as the guest gathers there. r²SCAN relaxed 3 of the potential's forms on the faces.", "lab_check": "This sort passed its lab check, of the sign of a guest's effect on cohesion in metals. Most of those measurements are loose, and the size of the change is unchecked.", "doubts": ["Some of these results are doubtful; see the notes after them."], "with_the_guest_in_its_lowest_form_on_or_just_under_either_face": {"form": "added, 0.3 Å beyond the outermost plane of a face", "r²SCAN": {"guest_to_neighbours_A": {"Ru": [1.96, 1.98, 2.01, 2.13]}, "largest_move_of_the_host_A": 0.12, "guest_Bader_charge_e": -1.0, "change_in_work_function_eV": 0.15, "segregation_energy_eV": -2.89}, "change_in_work_of_separation_eV_per_guest": {"r²SCAN": -1.19, "PBEsol": -1.27, "RPBE": -1.3}, "at_this_coverage": {"r²SCAN": {"J_m2": -0.2, "percent_of_the_clean_work": -4.0}}, "agreement": "The methods agree on the sign. In r²SCAN, PBEsol and RPBE it lowers the work of separation of the boundary. They span 0.11 eV, or 8% of the largest."}, "with_the_guest_left_where_that_cut_finds_it": "the same form", "notes_on_the_results": {"doubts": ["In r²SCAN, on the faces, the cell without the guest is magnetic, which may be an artefact."]}}, "structure": {"about": "The lowest form at the boundary, relaxed in r²SCAN, in Å, from the guest outwards. The boundary is normal to z.", "cell": [[8.669, 6.17, 0.0], [-6.474, 6.17, 0.0], [0.0, 0.0, 24.867]], "atoms": "N 0.00 0.00 0.00; Ru -0.48 0.66 1.76; Ru -1.00 -1.66 -0.05; Ru -0.12 0.35 -1.94; Ru 1.48 -1.09 0.77; Ru -1.30 2.14 -0.41; Ru 2.43 0.08 -1.26; Ru -2.69 0.06 -1.25; Ru 1.36 2.44 -1.19; Ru 0.92 -2.11 -2.06; Ru 0.93 2.80 1.08; Ru 2.04 0.91 2.59; Ru -1.94 -1.50 2.71; Ru -0.10 -3.17 1.86; Ru 0.59 -1.21 3.44; Ru -1.62 -1.81 -2.80; Ru -3.62 -0.96 0.75; Ru -1.54 3.05 1.87; Ru -1.91 1.97 -3.01; Ru -3.01 0.89 2.61; Ru 0.18 -4.09 -0.41; Ru 1.68 -0.15 -3.81; Ru 4.06 -1.54 -0.05; Ru 0.59 2.26 -3.67; Ru 3.82 2.10 -0.42; Ru 2.41 -3.51 1.09; Ru 3.13 -1.49 2.71; Ru 0.24 2.56 3.65; Ru -2.69 -3.45 1.09; Ru -2.28 -3.77 -1.21; Ru -0.53 4.08 -2.03; Ru -3.73 2.41 -1.22; Ru -0.84 0.15 -4.55; Ru -1.19 0.45 4.47; Ru 3.44 -1.81 -2.77; Ru 3.14 1.98 -3.00; Ru 4.57 0.60 1.77; Ru 3.51 3.03 1.85; Ru -4.14 -2.09 -2.03; Ru -3.37 -0.14 -3.82; Ru -0.48 -4.19 -3.01; Ru 0.22 -2.25 -4.66; Ru 4.90 0.28 -1.93; Ru -0.02 5.23 0.73; Ru 2.68 4.64 -0.06; Ru 1.34 0.74 5.17; Ru 1.68 -3.61 3.66; Ru -0.85 -3.32 4.34; Ru 2.01 4.36 -2.76; Ru -5.19 0.29 -1.95; Ru 1.69 4.70 2.68; Ru -2.27 2.86 4.34; Ru 2.02 -3.90 -3.70; Ru -4.46 -1.21 3.44; Ru -5.51 0.59 1.78; Ru 2.77 2.85 4.32; Ru 3.86 0.46 4.43; Ru 2.40 -1.65 5.31; Ru -1.61 -5.27 2.58; Ru -3.38 -3.60 3.65; Ru -2.64 -1.65 5.31; Ru -3.03 -3.90 -3.69; Ru -0.12 -1.36 6.03; Ru 4.22 0.14 -4.53; Ru -2.30 -1.96 -5.40; Ru -1.20 3.92 -4.65; Ru 2.40 1.79 -5.55; Ru 2.75 -1.96 -5.40; Ru -2.65 1.79 -5.56; Ru -3.71 0.75 5.18; Ru 0.95 -0.32 -6.43; Ru -0.13 2.10 -6.26; Ru -0.47 2.39 6.20; Ru 5.64 -1.21 3.45; Ru 1.32 4.21 -5.40; Ru 0.98 4.52 5.31; Ru -4.83 -2.24 -4.66; Ru -1.22 -4.38 -5.55; Ru 0.96 -3.78 6.20; Ru -1.57 -0.03 -7.15; Ru -1.92 0.29 7.06; Ru -5.88 0.15 -4.53; Ru 7.45 0.06 -1.25; Ru 1.30 -4.07 -6.27; Ru -4.10 -0.32 -6.43; Ru -6.23 0.45 4.43; Ru 2.05 2.71 6.90; Ru -0.51 -2.43 -7.29; Ru 3.13 0.29 7.05; Ru 6.73 -0.15 -3.81; Ru 0.60 0.57 7.80; Ru -1.58 -3.47 6.91; Ru 4.93 -1.36 6.03; Ru 3.47 -0.03 -7.14; Ru -3.00 2.71 6.91; Ru -5.17 -1.36 6.03; Ru 4.57 2.39 6.19; Ru 4.92 2.10 -6.26; Ru 6.39 0.75 5.17; Ru 1.66 -1.82 7.93; Ru -1.93 3.74 -7.29; Ru 1.68 1.63 -8.12; Ru 2.02 -2.14 -8.02; Ru 3.11 3.74 -7.29; Ru 6.00 -0.32 -6.42; Ru -3.39 -1.82 7.93; Ru -0.86 -1.53 8.65; Ru -3.03 -2.14 -8.03; Ru -3.37 1.63 -8.12; Ru 0.59 4.03 -8.02; Ru -4.45 0.57 7.80; Ru 0.25 -0.48 -9.02; Ru 0.23 4.35 7.93; Ru -0.84 1.92 -8.80; Ru -1.20 2.23 8.77; Ru -1.94 -4.54 -8.12; Ru 0.23 -3.94 8.77; Ru 5.65 0.57 7.80; Ru 4.19 -1.52 8.65; Ru -6.62 -0.03 -7.15; Ru 0.59 -4.25 -8.80; Ru 3.85 2.23 8.76; Ru 1.30 2.53 9.45; Ru -6.97 0.29 7.05; Ru 4.21 1.92 -8.80; Ru 2.43 0.15 9.70; Ru -2.28 -0.22 -9.77; Ru -2.62 0.15 9.70; Ru 2.77 -0.22 -9.77; Ru -4.80 -0.48 -9.02; Ru -1.18 -2.60 -9.88; Ru -2.33 -3.64 9.45; Ru -0.09 0.43 10.43; Ru 5.30 -0.48 -9.02; Ru -3.75 2.53 9.45; Ru -5.91 -1.52 8.65; Ru 0.96 1.46 -10.59; Ru 0.95 -1.95 10.53; Ru 2.44 3.57 -9.88; Ru 3.87 -2.60 -9.88; Ru 1.30 -2.29 -10.68; Ru -0.48 4.22 10.53; Ru -0.12 3.88 -10.68; Ru -1.59 -1.72 11.19; Ru -4.09 1.46 -10.59; Ru -4.10 -1.95 10.53; Ru -1.19 -6.02 9.70; Ru -3.74 -2.29 -10.68; Ru 4.96 0.43 10.43; Ru -1.51 1.72 -11.36; Ru -1.95 2.12 11.25; Ru -5.13 0.43 10.43; Ru -0.58 -0.74 -11.70; Ru 3.45 -1.72 11.19; Ru 3.10 2.12 11.25; Ru -0.52 -4.05 11.25; Ru 3.54 1.72 -11.36; Ru -0.08 -4.45 -11.36; Ru 2.03 4.45 11.19; Ru -7.33 -0.22 -9.77; Ru 6.01 1.46 -10.59; Ru 0.65 2.41 12.02; Ru 1.78 -0.12 12.37; Ru 4.47 -0.74 -11.70; Ru 2.07 -3.76 12.02; Ru -3.27 -0.12 12.37; Ru -2.98 -3.76 12.02; Ru -5.63 -0.74 -11.70; Ru 6.83 -0.12 12.37"}, "run_times": ["relaxations with the learned potential PET-MAD, which propose the guest's sites, 3 runs (96 to 168 atoms): 95 to 475 s each on 16 vCPUs (AMD EPYC).", "r²SCAN relaxation, 4 runs (96 to 97 atoms): 80 to 244 s each on 8 vCPUs (AMD EPYC).", "r²SCAN single point, with a search for lower electronic states, in the DFT code, 3 runs (96 to 97 atoms): 664 to 996 s each on 8 vCPUs (AMD EPYC).", "PBEsol stresses of the perfect crystal, for its lattice, in the DFT code (2 atoms): 13 s on 16 vCPUs (AMD EPYC).", "PBEsol single point, with a search for lower electronic states, in the DFT code, 2 runs (96 to 97 atoms): 510 to 578 s each on 8 vCPUs (AMD EPYC).", "RPBE stresses of the perfect crystal, for its lattice, in the DFT code (2 atoms): 13 s on 16 vCPUs (AMD EPYC).", "RPBE single point, with a search for lower electronic states, in the DFT code, 2 runs (96 to 97 atoms): 440 to 588 s each on 8 vCPUs (AMD EPYC).", "r²SCAN relaxation, 8 runs (168 to 169 atoms): 321 to 761 s each on 16 vCPUs (AMD EPYC, Intel Xeon).", "r²SCAN relaxation, 9 runs (168 to 169 atoms): 18 to 150 s each on one H200.", "r²SCAN single point, with a search for lower electronic states, in the DFT code (168 atoms): 2,236 s on 16 vCPUs (AMD EPYC).", "r²SCAN single point, with a search for lower electronic states, in the DFT code, 12 runs (168 to 169 atoms): 64 to 378 s each on one H200.", "PBEsol single point, with a search for lower electronic states, in the DFT code, 4 runs (168 to 169 atoms): 30 to 62 s each on one H200.", "RPBE single point, with a search for lower electronic states, in the DFT code, 4 runs (168 to 169 atoms): 30 to 69 s each on one H200."]}